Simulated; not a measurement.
{"formula": "Sr2SiN2", "space_group": "Cmce", "property": "Bader charges", "method": {"name": "r²SCAN, with Bader's analysis of the density", "program": "our DFT code", "known_error": "In our tests on over 100 crystals, our DFT code's and VASP's mean charges of an element differed by 0.01 e in the median, and by about 0.3 e at most, in perchlorates, where our DFT code's match a calculation with all the electrons."}, "notes": ["A Bader charge is not an oxidation state: in a salt it's usually smaller, and in an alloy it also counts how the atoms share the space.", "Our own script averages the atoms' charges, and gives any maximum of the density on a bond between two like atoms of a non-metal or metalloid to those atoms.", "Electrons between the atoms, as in an electride, count as an atom's unless the density has a maximum there."], "caution": "The crystal's structure or ground state is in some doubt; see the notes after the results.", "values": {"mean_charges_e": {"Sr": 1.46, "Si": 1.41, "N": -2.16}, "mean_basin_volumes_Å3": {"Sr": 17.9, "Si": 15.8, "N": 19.6}}, "structure": {"cell": {"a": 5.412, "b": 11.202, "c": 12.011}, "sites": [["Sr", "8f", 0, 0.053, 0.1408], ["Sr", "8f", 0, 0.1424, 0.5688], ["Si", "8f", 0, 0.2353, 0.3278], ["N", "8f", 0, 0.0847, 0.36], ["N", "8f", 0, 0.1629, 0.9342]], "relaxed_in": "r²SCAN", "starting_structure": "a guess, made by putting other elements into another crystal's structure, and relaxing or resizing it with learned potentials"}, "ground_state": {"method": "r²SCAN", "program": "our DFT code", "energy_above_hull_meV_per_atom": 108, "magnetic_order": "none"}, "notes_on_the_results": {"notes": ["The remaining notes are on the crystal's structure and ground state.", "The ground state's bands, in r²SCAN, touch or overlap only slightly, and that functional can close a real gap."]}, "run_times": {"this_property": ["Our DFT code, r²SCAN single point with Bader charges (20 atoms, 240 k-points): 15 s on 16 vCPUs (AMD EPYC)."]}}